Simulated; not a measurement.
{"series": "Wet etching by HO₂⁻, keeping its O–O bond, with 3 further water molecules: Si(SiH₃)–SiH₃, with OH or F on the centre", "what_changes": "the number of F groups on the centre", "about": "These values are gathered from the members' own records, and the series may have further members that aren't given here. A pair of members is compared in the methods that have both. The methods disagree on it if two put it in opposite orders, each by more than any stated margin, and it's otherwise too close to tell if one is within that margin. Signs are counted likewise. A percentage is null where the mean size is within the margin. Agreement between methods doesn't show that they're right.", "quantities": [{"quantity": "the free-energy barrier at 25 °C, in kJ/mol, as the largest rise from the separate reactants, their complex or an intermediate", "methods_and_checks": ["Each cluster is a free molecule, whose name gives the bond that breaks after a dash, or as atoms 1 and 2 of its SMILES, and one step's rate isn't a film's etch rate. The functionals' values are def2-TZVPD single points by PySCF 2.15.1, in SMD water unless another continuum is named, on B3LYP-D4's structures, which a learned potential proposed, and with B3LYP-D4's vibrations. Any CCSD(T) is Psi4 1.11's DLPNO, with MP2's correction to the basis limit and ωB97M-V's solvation. The separate reactants are the cluster alone, and the etchant with its waters, each at 1 mol/L but for water, which is pure. Every method's barrier is along the path whose top is the lowest found by ωB97M-V, though it may start from a minimum beside that path, and every method's highest free energy is on that same path, which needn't be the lowest by the other methods. These calculations missed their check against measurements. ωB97M-V's barriers are 13 kJ/mol (17%) off on average for molecules in water, and order 49 of 53 clearly different pairs rightly, but its differences are about as far off as the measured ones are large. Against films' etch rates it's 27 kJ/mol (30%) off for Si, Ge and their compounds, and 44 (54%) too low for metals' oxides. It orders only 24 of 35 clear pairs of films rightly, and wrongly makes nitride faster than silica in dilute HF, and Ge slower than Si in H₂O₂."], "members": [{"member": "Si(SiH₃)(OH)₂–SiH₃", "note": "Associative.", "ωB97M-V": 25.9, "PBE0-D3(BJ)": 39.6, "r²SCAN-D4": 37.5, "LC-ωPBE-D3(BJ)": 49.8, "CCSD(T)": 32.9, "ωB97M-V in C-PCM": 28.4}, {"member": "Si(SiH₃)F₂–SiH₃", "note": "Associative. Its record lists a doubt.", "ωB97M-V": 60.8, "PBE0-D3(BJ)": 60.0, "r²SCAN-D4": 55.8, "LC-ωPBE-D3(BJ)": 69.1, "CCSD(T)": 65.6, "ωB97M-V in C-PCM": 64.6}], "agreement": {"margin": 4.0, "all methods": {"on_each_member's_sign": {"agree": 2, "disagree": 0}, "on_each_pair's_order": {"agree": 1, "disagree": 0}}, "PBE0-D3(BJ) against ωB97M-V": {"on_each_member's_sign": {"agree": 2, "disagree": 0}, "on_each_pair's_order": {"agree": 1, "disagree": 0}, "mean_difference": 6.45, "mean_absolute_difference_as_percent_of_the_mean_size": 16.7, "mean_absolute_difference_in_changes_between_members_as_percent_of_their_mean_size": 41.5}, "r²SCAN-D4 against ωB97M-V": {"on_each_member's_sign": {"agree": 2, "disagree": 0}, "on_each_pair's_order": {"agree": 1, "disagree": 0}, "mean_difference": 3.3, "mean_absolute_difference_as_percent_of_the_mean_size": 19.1, "mean_absolute_difference_in_changes_between_members_as_percent_of_their_mean_size": 47.6}, "LC-ωPBE-D3(BJ) against ωB97M-V": {"on_each_member's_sign": {"agree": 2, "disagree": 0}, "on_each_pair's_order": {"agree": 1, "disagree": 0}, "mean_difference": 16.1, "mean_absolute_difference_as_percent_of_the_mean_size": 37.1, "mean_absolute_difference_in_changes_between_members_as_percent_of_their_mean_size": 44.7}, "CCSD(T) against ωB97M-V": {"on_each_member's_sign": {"agree": 2, "disagree": 0}, "on_each_pair's_order": {"agree": 1, "disagree": 0}, "mean_difference": 5.9, "mean_absolute_difference_as_percent_of_the_mean_size": 13.6, "mean_absolute_difference_in_changes_between_members_as_percent_of_their_mean_size": 6.3}, "ωB97M-V in C-PCM against ωB97M-V": {"on_each_member's_sign": {"agree": 2, "disagree": 0}, "on_each_pair's_order": {"agree": 1, "disagree": 0}, "mean_difference": 3.15, "mean_absolute_difference_as_percent_of_the_mean_size": 7.3, "mean_absolute_difference_in_changes_between_members_as_percent_of_their_mean_size": 3.7}}}, {"quantity": "the path's highest free energy above the separate reactants at 25 °C, in kJ/mol", "methods_and_checks": ["Each cluster is a free molecule, whose name gives the bond that breaks after a dash, or as atoms 1 and 2 of its SMILES, and one step's rate isn't a film's etch rate. The functionals' values are def2-TZVPD single points by PySCF 2.15.1, in SMD water unless another continuum is named, on B3LYP-D4's structures, which a learned potential proposed, and with B3LYP-D4's vibrations. Any CCSD(T) is Psi4 1.11's DLPNO, with MP2's correction to the basis limit and ωB97M-V's solvation. The separate reactants are the cluster alone, and the etchant with its waters, each at 1 mol/L but for water, which is pure. Every method's barrier is along the path whose top is the lowest found by ωB97M-V, though it may start from a minimum beside that path, and every method's highest free energy is on that same path, which needn't be the lowest by the other methods. These calculations missed their check against measurements. ωB97M-V's barriers are 13 kJ/mol (17%) off on average for molecules in water, and order 49 of 53 clearly different pairs rightly, but its differences are about as far off as the measured ones are large. Against films' etch rates it's 27 kJ/mol (30%) off for Si, Ge and their compounds, and 44 (54%) too low for metals' oxides. It orders only 24 of 35 clear pairs of films rightly, and wrongly makes nitride faster than silica in dilute HF, and Ge slower than Si in H₂O₂."], "members": [{"member": "Si(SiH₃)(OH)₂–SiH₃", "ωB97M-V": 25.5, "PBE0-D3(BJ)": 33.6, "r²SCAN-D4": 27.6, "LC-ωPBE-D3(BJ)": 49.8, "CCSD(T)": 32.9, "ωB97M-V in C-PCM": 21.1}, {"member": "Si(SiH₃)F₂–SiH₃", "ωB97M-V": 31.7, "PBE0-D3(BJ)": 38.8, "r²SCAN-D4": 30.9, "LC-ωPBE-D3(BJ)": 42.0, "CCSD(T)": 39.4, "ωB97M-V in C-PCM": 34.7}], "agreement": {"margin": 4.0, "all methods": {"on_each_member's_sign": {"agree": 2, "disagree": 0}, "on_each_pair's_order": {"agree": 0, "disagree": 1}}, "PBE0-D3(BJ) against ωB97M-V": {"on_each_member's_sign": {"agree": 2, "disagree": 0}, "on_each_pair's_order": {"agree": 1, "disagree": 0}, "mean_difference": 7.6, "mean_absolute_difference_as_percent_of_the_mean_size": 26.6, "mean_absolute_difference_in_changes_between_members_as_percent_of_their_mean_size": 16.1}, "r²SCAN-D4 against ωB97M-V": {"on_each_member's_sign": {"agree": 2, "disagree": 0}, "on_each_pair's_order": {"agree": 0, "disagree": 0, "too_close_to_tell": 1}, "mean_difference": 0.65, "mean_absolute_difference_as_percent_of_the_mean_size": 5.1, "mean_absolute_difference_in_changes_between_members_as_percent_of_their_mean_size": 46.8}, "LC-ωPBE-D3(BJ) against ωB97M-V": {"on_each_member's_sign": {"agree": 2, "disagree": 0}, "on_each_pair's_order": {"agree": 0, "disagree": 1}, "mean_difference": 17.3, "mean_absolute_difference_as_percent_of_the_mean_size": 60.5, "mean_absolute_difference_in_changes_between_members_as_percent_of_their_mean_size": 225.8}, "CCSD(T) against ωB97M-V": {"on_each_member's_sign": {"agree": 2, "disagree": 0}, "on_each_pair's_order": {"agree": 1, "disagree": 0}, "mean_difference": 7.55, "mean_absolute_difference_as_percent_of_the_mean_size": 26.4, "mean_absolute_difference_in_changes_between_members_as_percent_of_their_mean_size": 4.8}, "ωB97M-V in C-PCM against ωB97M-V": {"on_each_member's_sign": {"agree": 2, "disagree": 0}, "on_each_pair's_order": {"agree": 1, "disagree": 0}, "mean_difference": -0.7, "mean_absolute_difference_as_percent_of_the_mean_size": 12.9, "mean_absolute_difference_in_changes_between_members_as_percent_of_their_mean_size": 119.4}}}]}